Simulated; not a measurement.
{"series": "Ordered monolayers: R = undec-10-enyl; bare Pt(111); 5.00 molecules per nm²", "what_changes": "the head", "about": "These values are gathered from the members' own records, and the series may have further members that aren't given here. A pair of members is compared in the methods that have both. The methods disagree on it if two put it in opposite orders, each by more than any stated margin, and it's otherwise too close to tell if one is within that margin. Signs are counted likewise. A percentage is null where the mean size is within the margin. Agreement between methods doesn't show that they're right.", "quantities": [{"quantity": "the energy of the equation, per molecule, in eV", "methods_and_checks": ["Plane-wave PAW DFT in VASP 6.6.1, at 0 K with no vibrations. rev-vdW-DF2 relaxed the structures, and r²SCAN+rVV10, optB88-vdW and BEEF-vdW are single points on those. These calculations missed our marks against measured monolayers, as their changes of work function are off by 69 to 87%, mostly too negative, and their energies are unchecked. A second, harder search of 55 random layers found a packing over 0.1 eV lower for 3 of them, by up to 0.3 eV (16%). It moved their changes of work function, which depend strongly on the packing, by about 0.14 eV (12%) on average, and by up to 1.6 eV."], "members": [{"member": "R–COOH → RCOO* + ½ H₂", "rev-vdW-DF2": -1.05, "r²SCAN+rVV10": -1.22, "optB88-vdW": -1.48, "BEEF-vdW": -0.52}, {"member": "R–PO(OH)₂ → RPO₃H* + ½ H₂", "note": "One of the face's Pt has moved by 0.8 Å under the layer, and the values include that change of the face.", "rev-vdW-DF2": -1.59, "r²SCAN+rVV10": -1.87, "optB88-vdW": -2.1, "BEEF-vdW": -0.8}], "agreement": {"margin": 0.1, "all methods": {"on_each_member's_sign": {"agree": 2, "disagree": 0}, "on_each_pair's_order": {"agree": 1, "disagree": 0}}, "r²SCAN+rVV10 against rev-vdW-DF2": {"on_each_member's_sign": {"agree": 2, "disagree": 0}, "on_each_pair's_order": {"agree": 1, "disagree": 0}, "mean_difference": -0.225, "mean_absolute_difference_as_percent_of_the_mean_size": 17.0, "mean_absolute_difference_in_changes_between_members_as_percent_of_their_mean_size": 20.4}, "optB88-vdW against rev-vdW-DF2": {"on_each_member's_sign": {"agree": 2, "disagree": 0}, "on_each_pair's_order": {"agree": 1, "disagree": 0}, "mean_difference": -0.47, "mean_absolute_difference_as_percent_of_the_mean_size": 35.6, "mean_absolute_difference_in_changes_between_members_as_percent_of_their_mean_size": 14.8}, "BEEF-vdW against rev-vdW-DF2": {"on_each_member's_sign": {"agree": 2, "disagree": 0}, "on_each_pair's_order": {"agree": 1, "disagree": 0}, "mean_difference": 0.66, "mean_absolute_difference_as_percent_of_the_mean_size": 50.0, "mean_absolute_difference_in_changes_between_members_as_percent_of_their_mean_size": 48.1}}}, {"quantity": "the change of work function, in eV", "methods_and_checks": ["Plane-wave PAW DFT in VASP 6.6.1, at 0 K with no vibrations. rev-vdW-DF2 relaxed the structures, and r²SCAN+rVV10, optB88-vdW and BEEF-vdW are single points on those. These calculations missed our marks against measured monolayers, as their changes of work function are off by 69 to 87%, mostly too negative, and their energies are unchecked. A second, harder search of 55 random layers found a packing over 0.1 eV lower for 3 of them, by up to 0.3 eV (16%). It moved their changes of work function, which depend strongly on the packing, by about 0.14 eV (12%) on average, and by up to 1.6 eV."], "members": [{"member": "R–COOH → RCOO* + ½ H₂", "rev-vdW-DF2": -1.81, "r²SCAN+rVV10": -1.78, "optB88-vdW": -1.74, "BEEF-vdW": -1.59}, {"member": "R–PO(OH)₂ → RPO₃H* + ½ H₂", "note": "One of the face's Pt has moved by 0.8 Å under the layer, and the values include that change of the face.", "rev-vdW-DF2": -1.93, "r²SCAN+rVV10": -1.86, "optB88-vdW": -1.88, "BEEF-vdW": -1.72}], "agreement": {"margin": 0.3, "all methods": {"on_each_member's_sign": {"agree": 2, "disagree": 0}, "on_each_pair's_order": {"agree": 0, "disagree": 0, "too_close_to_tell": 1}}, "r²SCAN+rVV10 against rev-vdW-DF2": {"on_each_member's_sign": {"agree": 2, "disagree": 0}, "on_each_pair's_order": {"agree": 0, "disagree": 0, "too_close_to_tell": 1}, "mean_difference": 0.05, "mean_absolute_difference_as_percent_of_the_mean_size": 2.7, "mean_absolute_difference_in_changes_between_members_as_percent_of_their_mean_size": null}, "optB88-vdW against rev-vdW-DF2": {"on_each_member's_sign": {"agree": 2, "disagree": 0}, "on_each_pair's_order": {"agree": 0, "disagree": 0, "too_close_to_tell": 1}, "mean_difference": 0.06, "mean_absolute_difference_as_percent_of_the_mean_size": 3.2, "mean_absolute_difference_in_changes_between_members_as_percent_of_their_mean_size": null}, "BEEF-vdW against rev-vdW-DF2": {"on_each_member's_sign": {"agree": 2, "disagree": 0}, "on_each_pair's_order": {"agree": 0, "disagree": 0, "too_close_to_tell": 1}, "mean_difference": 0.215, "mean_absolute_difference_as_percent_of_the_mean_size": 11.5, "mean_absolute_difference_in_changes_between_members_as_percent_of_their_mean_size": null}}}]}